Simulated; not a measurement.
{"property": "nucleation of a metal on a surface: a small cluster, flat against heaped", "metal": "Au", "atoms": 5, "substrate": "bare TiC(100)", "series": ["Au clusters on bare TiC(100), by the number of atoms", "Clusters of 5 atoms on bare TiC(100), by the metal", "Clusters of 5 Au atoms, by the substrate"], "slab": "The slab was cut from the bulk crystal, with 4 atomic layers. The lowest 2 are held at the bulk's places. Its cell has 104 atoms. ", "method": "Plane-wave PAW DFT, with a dipole correction, a 3×3 k-mesh and 0.15 eV of Gaussian smearing, from which the energies are extrapolated to none. r²SCAN+rVV10 (cutoff 450 eV) chose the structures. RPBE (420 eV) and PBEsol (420 eV) relaxed those again wherever they give a value, with no wider search. All are on r²SCAN+rVV10's lattice. In the DFT code each final energy had a search for lower electronic states with collinear spins, which doesn't try every magnetic order. There is no spin–orbit, zero-point or thermal term, and no vibrations were calculated. The free atom is in each method's lowest state, which needn't be the real atom's.", "search": "The learned potentials PET-MAD-S v1.6.0 and PET-OMat-S v1.0.0 (with D3) and a third one relaxed 470 random, grown and altered starts, and any that split or came within 4.3 Å of its periodic image was dropped. r²SCAN+rVV10 at 450 eV on a 2×2 k-mesh shifted off Γ began to relax 22 of their low structures, and went on with 6, of which 4 had the full settings. A potential also chose some of the relaxations' steps, but every structure here ends on DFT's own forces (at most 0.06 eV/Å, or 0.08 in the other relaxed methods).", "definitions": "A cluster is heaped if an atom sits on top of others, or stands over 1.2 Å above one and clearly further from the slab, so an upright one counts. Any other is called flat, and can be tilted, puckered or even three-dimensional. Either may be a saddle. One under which a bond of the slab has parted counts apart, as reacted. Reactions, alloying and defects weren't searched for. But for their difference, the energies are of the lower of flat and heaped, and a positive binding is a gain.", "known_errors": "This method missed our own marks against measurements. In r²SCAN+rVV10, dimers' binding on metals had a median error of 47% (0.09 eV; always guessing the measured median gives 34%), too strong in 6 of 14, with the right sign in 10 of 11 changes over 0.1 eV. Lone atoms' binding, nearly all on metals, had a median error of 26% (0.53 eV; always guessing the measured median gives 15%), too strong in 21 of 26, with the right sign in 48 of 62 changes over 0.1 eV. Whether the flat cluster of six is the lower gave the observed wetting in 50 of 59 pairs, and wrongly said 'wets' in 9 and 'does not wet' in 0, while guessing that metals alone are wetted gets 50. No nitride, silica or passivated face was among these. A search of twice the effort from another seed, on 25 random pairs of this sort, ended over 0.1 eV lower for 8 of 129 structures and as much higher for 1 (by at most 1.2 eV, or 11% of that one's binding against free atoms). It found 6 forms that the first hadn't, and missed 3. With a denser mesh (and a metal one layer thicker) or a wider sheet, the binding per atom of 12 clusters of four against free atoms moved by at most 0.09 eV (2%). Heaped less flat moved by at most 0.11 eV (10% of its mean size), but for one case whose new search missed the lowest heap, by 2.0 eV.", "energies_eV": {"heaped less flat, for the whole cluster (positive if flat is lower)": {"r²SCAN+rVV10": -0.49, "RPBE": -1.03, "PBEsol": -0.43}, "binding per atom, against lone adatoms": {"r²SCAN+rVV10": 0.73, "RPBE": 0.68, "PBEsol": 0.73}, "binding of the last atom, against a lone adatom": {"r²SCAN+rVV10": 1.02, "RPBE": 1.21, "PBEsol": 0.99}, "energy per atom over the bulk metal": {"r²SCAN+rVV10": 0.65, "RPBE": 0.25, "PBEsol": 0.56}, "binding per atom, against free atoms": {"r²SCAN+rVV10": 3.17, "RPBE": 2.2, "PBEsol": 3.17}, "binding against two clusters, of 3 and 2 atoms": {"r²SCAN+rVV10": 1.07, "RPBE": 0.63, "PBEsol": 1.03}}, "agreement_on_the_sign": {"heaped less flat, for the whole cluster (positive if flat is lower)": "all 3 methods agree", "binding per atom, against lone adatoms": "all 3 methods agree"}, "structures_in_r²SCAN+rVV10": {"surface_cell_ang": [[11.02, 0.0], [0.0, 11.02]], "flat": {"shape": "planar", "raised_atoms": 0, "distances_between_neighbours_ang": [2.72, 2.72, 2.76, 2.76, 2.76, 2.76], "each_atom's_nearest_in_the_slab_ang": ["C 2.19", "Ti 3.19, Ti 3.19, C 3.20, C 3.20", "C 2.19", "C 2.18", "C 2.18"], "heights_over_the_clean_slab's_highest_atom_but_H_ang": [2.06, 2.72, 2.06, 2.06, 2.06], "largest_move_of_a_slab_atom_but_H_ang": 0.08, "bader_charge_e": -0.74, "atoms'_Hirshfeld_moments_muB": [0.0, 0.0, 0.0, 0.0, 0.0], "moment_of_the_cell_muB": 0.0, "work_function_eV": 4.69, "binding_within_the_cluster_lifted_off_and_frozen_eV": 8.4, "binding_of_that_frozen_cluster_to_the_slab_eV": 6.93, "distance_to_its_periodic_image_ang": 5.7, "atoms_from_its_middle_ang": ["Au 2.41 1.17 -0.13", "Au 0.00 0.00 0.53", "Au -2.41 -1.17 -0.13", "Au 0.15 2.68 -0.13", "Au -0.15 -2.68 -0.13"], "nearest_slab_atoms_ang": ["C 0.41 3.43 -2.16", "C -0.41 -3.43 -2.16", "C 3.01 1.70 -2.17", "C -3.01 -1.70 -2.17", "Ti -0.82 -1.23 -2.30", "Ti 0.82 1.23 -2.30", "Ti -3.41 0.45 -2.31", "Ti 3.41 -0.45 -2.31", "Ti 1.74 -2.98 -2.31", "Ti -1.74 2.98 -2.31", "C -1.29 0.86 -2.27", "C 1.29 -0.86 -2.27"]}, "heaped": {"shape": "planar", "raised_atoms": 2, "distances_between_neighbours_ang": [2.62, 2.62, 2.66, 2.66, 2.81, 2.81, 2.86], "each_atom's_nearest_in_the_slab_ang": ["C 2.07", "C 2.09", "C 4.55", "C 4.55", "C 2.09"], "heights_over_the_clean_slab's_highest_atom_but_H_ang": [2.02, 2.04, 4.27, 4.27, 2.04], "largest_move_of_a_slab_atom_but_H_ang": 0.05, "bader_charge_e": -0.56, "atoms'_Hirshfeld_moments_muB": [0.0, 0.0, 0.0, 0.0, 0.0], "moment_of_the_cell_muB": 0.0, "work_function_eV": 4.63, "binding_within_the_cluster_lifted_off_and_frozen_eV": 9.06, "binding_of_that_frozen_cluster_to_the_slab_eV": 6.77, "distance_to_its_periodic_image_ang": 7.1, "atoms_from_its_middle_ang": ["Au 0.00 0.00 -0.91", "Au 1.56 2.34 -0.89", "Au -0.80 -1.19 1.34", "Au 0.80 1.19 1.34", "Au -1.56 -2.33 -0.89"], "nearest_slab_atoms_ang": ["C 0.00 0.00 -2.98", "C -1.72 -2.58 -2.96", "C 1.72 2.58 -2.96", "Ti -0.46 2.15 -3.03", "Ti 0.46 -2.15 -3.03", "Ti -2.16 -0.40 -3.04", "Ti 2.16 0.41 -3.04", "Ti 1.28 4.69 -3.03", "Ti -1.28 -4.69 -3.03", "Ti -3.84 -2.98 -3.03", "Ti 3.84 2.98 -3.03"]}}, "lone_adatom": {"binding_against_the_free_atom_eV": {"r²SCAN+rVV10": 2.44, "RPBE": 1.53, "PBEsol": 2.44}, "in_r²SCAN+rVV10": {"each_atom's_nearest_in_the_slab_ang": ["C 2.02"], "heights_over_the_clean_slab's_highest_atom_but_H_ang": [2.02], "largest_move_of_a_slab_atom_but_H_ang": 0.05, "bader_charge_e": -0.14, "atoms'_Hirshfeld_moments_muB": [0.0], "moment_of_the_cell_muB": 0.0, "work_function_eV": 4.15}}, "free_atom's_unpaired_electrons": {"r²SCAN+rVV10": 1.0, "RPBE": 1.0, "PBEsol": 1.0}, "bulk_metal_cohesive_energy_eV": {"r²SCAN+rVV10": 3.82, "RPBE": 2.46, "PBEsol": 3.73}, "clean_slab_in_r²SCAN+rVV10": {"work_function_eV": 4.5}, "other_runs": "Those of the lone adatom, the clean slab and the other references are in this pair's record of two atoms, and each smaller cluster's in its own.", "run_times": ["relaxations with a learned potential, and not DFT, 5 runs (109 atoms): 1 to 19 s each on one shared H100.", "search for a cluster's structures on the learned potential PET-MAD-S v1.6.0 (109 atoms): 298 s on 8 vCPUs (Intel Xeon).", "search for a cluster's structures on the learned potential PET-OMat-S v1.0.0 (109 atoms): 297 s on 8 vCPUs (AMD EPYC).", "r²SCAN+rVV10 points of a first look at a cluster, in the DFT code, 10 runs (109 atoms): 76 to 247 s each on 8 vCPUs (AMD EPYC, AMD EPYC 9755, Intel Xeon).", "r²SCAN+rVV10 points of a first look at a cluster (first steps chosen on PET-MAD-S v1.6.0, corrected to them), in the DFT code, 7 runs (109 atoms): 110 to 409 s each on 8 vCPUs (AMD EPYC 9755, Intel Xeon).", "r²SCAN+rVV10 points of a first look at a cluster (first steps chosen on PET-OMat-S v1.0.0, corrected to them), in the DFT code, 5 runs (109 atoms): 70 to 127 s each on 8 vCPUs (AMD EPYC).", "r²SCAN+rVV10 points that relax a cluster, with the search for lower states, in the DFT code (109 atoms): 910 s on 32 vCPUs (Intel Xeon).", "r²SCAN+rVV10 points that relax a cluster, with the search for lower states (first steps chosen on PET-OMat-S v1.0.0, corrected to them), in the DFT code, 2 runs (109 atoms): 349 to 670 s each on 32 vCPUs (AMD EPYC, Intel Xeon).", "r²SCAN+rVV10 points that relax a cluster, with the search for lower states (first steps chosen on PET-MAD-S v1.6.0, corrected to them), in the DFT code (109 atoms): 513 s on 32 vCPUs (AMD EPYC).", "RPBE points that relax a cluster, with the search for lower states, in the DFT code (109 atoms): 308 s on 32 vCPUs (AMD EPYC 9755).", "PBEsol points that relax a cluster, with the search for lower states, in the DFT code (109 atoms): 514 s on 32 vCPUs (Intel Xeon).", "r²SCAN+rVV10 single points of a cluster lifted off its slab, with the search for lower states, in the DFT code, 2 runs (5 atoms): 87 to 105 s each on 8 vCPUs (AMD EPYC 9755).", "RPBE points that relax a cluster, with the search for lower states (first steps chosen on PET-OMat-S v1.0.0, corrected to them), in the DFT code (109 atoms): 287 s on 32 vCPUs (Intel Xeon).", "PBEsol points that relax a cluster, with the search for lower states (first steps chosen on PET-OMat-S v1.0.0, corrected to them), in the DFT code (109 atoms): 229 s on 32 vCPUs (AMD EPYC)."]}